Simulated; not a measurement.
{"property": "ideal shear strength", "host": "GaAs", "host_structure": "zinc-blende", "load": "shear on (1 1 1) along [1 1 -2]", "guest": "P on 1 of 8 As sites", "cell": "Ga8As7P", "series": ["The ideal strength of zinc-blende GaAs in shear on (1 1 1) along [1 1 -2], with a guest on 1 of 8 As sites", "The ideal strength of zinc-blende GaAs in shear on (1 1 1) along [1 1 -2], by its share of P on As sites"], "definition": "The crystal's (1 1 1) planes, whose normal is z, are sheared evenly towards [1 1 -2], which is x, with its atoms and the other five stresses relaxed. The guests form an ordered, neutral superlattice, whether or not so much would dissolve. Its planes of guests can set the peak, so a random solution's strength may be quite different. The ideal strength is the first peak of the true stress against the engineering strain, along a path that keeps the cell's periodicity and the symmetry that the load leaves. It is an upper bound for a crystal with no defects, and real ones usually fail far below it.", "method": "r²SCAN, PBEsol and RPBE each relaxed the crystal and followed its own path, in VASP 6.6.1 (a patched build), in a cell of 16 atoms with 216 k-points and Gaussian smearing of 0.1 eV. All values are from plane waves to 600 eV and the PAW datasets Ga_h, As_d and P_h. Stresses were corrected for the basis's Pulay stress. An optimiser of ours relaxed whatever the load's symmetry leaves free, until what was left should change the stress by about 1% or 0.02 GPa, though a point, even the peak, can be some 6% high where the crystal is about to give way. The highest point was then nudged, within that symmetry, and relaxed again more tightly. A fall of under 2% or 0.1 GPa isn't counted as a peak. The peak is the highest calculated point, so its strain can be off by half a step, and its stress can be about 2% low. HSE06 is a single point at r²SCAN's peak, on 8 k-points. Its stress is the slope of its energy along that path, with r²SCAN's change to the finer mesh added, so it only estimates its own peak. The runs had no spin, and at the highest stress a start from parallel moments found no lower state. With no load, the cell was also relaxed from a shake, which found nothing over 0.015 eV lower. It was then relaxed with each unlike bond of the guest pulled open by 1 Å, which found nothing over 0.01 eV lower. The pure host's path, on its own usual k-mesh, was tested near its highest stress, and further back if it was unstable there. The test took the phonons by finite displacements (Phonopy), at the 16 wavevectors of a supercell of 32 atoms with 64 k-points, and long waves in every direction from the elastic constants under that stress. It misses instabilities at other wavevectors, and any that has healed by that strain. Wavevectors are in the conventional cell's reciprocal vectors. Gaps are those on the k-mesh. There is no spin–orbit coupling, zero-point motion or temperature.", "known_errors": "Values of this sort haven't been checked against measurements. In a sample of cases, a finer k-mesh with less smearing moved most peaks by under 1%, but several metals' by up to 7%. Where a curve pauses, the mesh can also decide whether that pause counts as the first peak, and so change the value severalfold. Single points in a second code, our DFT code, on the same structures gave most peak stresses within 2%, and all over 1 GPa within 6%. Where PBEsol's peak was estimated in the same way as HSE06's, as a test, it missed that functional's own by 1% at the median, but by over 10% in a few cases. ", "doubts": ["Some of these results are doubtful; see the notes after them."], "peak_stress_GPa": {"r2SCAN": 6.52, "PBEsol": 5.15, "RPBE": 5.43, "HSE06": 6.43}, "agreement": "The methods span 1.37 GPa, or 23% of their mean size.", "strain_at_the_peak_percent": {"r2SCAN": 38.5, "PBEsol": 28.0, "RPBE": 31.5}, "how_the_path_ends": {"r2SCAN, PBEsol and RPBE": "The stress passes through a smooth peak."}, "earlier_instability": "Whether a distortion that the path forbids sets in earlier wasn't tested. In r²SCAN, in the pure host, no tested phonon or long wave is clearly unstable at a strain of 28.0%, where the stress is 97% of its highest.", "pure_host_peak_stress_on_the_same_k_points_GPa": {"r2SCAN": 6.35, "PBEsol": 5.04, "RPBE": 5.3}, "change_from_the_pure_host_percent": {"r2SCAN": 2.5, "PBEsol": 2.1, "RPBE": 2.4}, "agreement_on_the_change": "The methods agree on the sign. They span 0.4 percentage points, or 17% of their mean size.", "unstrained_crystal": {"space_group": "F-43m (216)", "conventional_cell_to_which_the_indices_refer_as_a_mean_over_the_supercell": {"r2SCAN": {"a_ang": 5.642}, "PBEsol": {"a_ang": 5.634}, "RPBE": {"a_ang": 5.773}}, "volume_that_the_guest_adds_good_to_about_1_r2SCAN_ang3": -5.4, "structure_r2SCAN": {"cell_ang": [[-2.303, 3.99, 6.515], [-2.303, -3.99, 6.515], [4.607, 0.0, 6.515]], "atoms_ang": ["Ga 0.000 0.000 0.046", "Ga 2.260 0.000 3.242", "As 2.305 0.000 5.700", "Ga -1.130 -1.957 3.242", "As -1.152 -1.996 5.700", "Ga 1.150 -1.992 6.516", "As 1.152 -1.996 8.959", "Ga -1.130 1.957 3.242", "As -1.152 1.996 5.700", "Ga 1.150 1.992 6.516", "As 1.152 1.996 8.959", "Ga -2.301 0.000 6.516", "As -2.305 0.000 8.959", "Ga 0.000 0.000 9.769", "As 0.000 0.000 12.215", "P 0.000 0.000 2.443"]}}, "path_r2SCAN": {"columns": ["strain_percent", "stress_GPa", "energy_meV_per_atom", "volume_change_percent", "strain_along_z_percent", "the_Ga–As_bond_that_stretches_most_ang", "gap_eV"], "rows": ["0.0 | 0.0 | 0.0 | 0.0 | 0.0 | 2.458 | 1.05", "1.4 | 0.56 | 0.6 | 0.0 | 0.0 | 2.458 | 1.01", "3.5 | 1.33 | 3.4 | 0.0 | 0.0 | 2.461 | 0.93", "7.0 | 2.51 | 12.9 | -0.1 | 0.1 | 2.465 | 0.8", "10.5 | 3.52 | 28.0 | -0.1 | 0.1 | 2.473 | 0.67", "14.0 | 4.37 | 47.8 | -0.3 | 0.2 | 2.482 | 0.49", "17.5 | 5.08 | 71.6 | -0.5 | 0.2 | 2.494 | 0.28", "21.0 | 5.65 | 98.9 | -0.8 | 0.2 | 2.505 | 0.08", "24.5 | 6.07 | 128.7 | -1.2 | 0.0 | 2.52 | 0.0", "28.0 | 6.34 | 160.4 | -1.7 | -0.1 | 2.535 | 0.0", "31.5 | 6.47 | 193.1 | -2.2 | -0.3 | 2.553 | 0.0", "35.0 | 6.46 | 226.5 | -3.0 | -0.7 | 2.569 | 0.0", "38.5 | 6.52 | 259.8 | -3.8 | -1.2 | 2.586 | 0.0", "42.0 | 6.51 | 292.9 | -4.6 | -1.5 | 2.606 | 0.0", "45.5 | 6.4 | 325.1 | -5.5 | -1.8 | 2.624 | 0.0", "49.0 | 6.2 | 356.0 | -6.5 | -2.2 | 2.631 | 0.0"]}, "path_PBEsol_strain_percent_and_stress_GPa": "0.0 0.0; 1.4 0.5; 3.5 1.21; 7.0 2.26; 10.5 3.16; 14.0 3.9; 17.5 4.48; 21.0 4.88; 24.5 5.1; 28.0 5.15; 31.5 5.03", "path_RPBE_strain_percent_and_stress_GPa": "0.0 0.0; 1.4 0.47; 3.5 1.12; 7.0 2.12; 10.5 2.98; 14.0 3.71; 17.5 4.31; 21.0 4.77; 24.5 5.1; 28.0 5.33; 31.5 5.43; 35.0 5.37; 38.5 5.27", "at_the_highest_stress_r2SCAN": {"space_group": "Cm (8)", "stresses_xx_yy_zz_yz_xz_xy_GPa_tension_positive": [-0.01, -0.01, -0.01, 0.0, 6.52, 0.0], "bonds_in_the_cell_with_their_lengths_unstrained_and_here_ang": ["1 Ga–As: 2.46 to 2.59", "1 Ga–As: 2.46 to 2.58", "4 Ga–As: 2.44 to 2.53", "2 Ga–As: 2.45 to 2.54", "2 Ga–As: 2.46 to 2.55", "2 Ga–As: 2.44 to 2.52", "2 Ga–As: 2.46 to 2.54", "3 more sets", "6 Ga–As: 2.44 to 2.43", "4 Ga–As: 2.46 to 2.44", "2 Ga–P: 2.40 to 2.37"], "structure": {"cell_ang": [[0.373, 4.187, 6.438], [0.373, -4.187, 6.438], [6.779, 0.0, 6.438]], "atoms_ang": ["Ga 0.012 0.000 0.127", "Ga 3.269 0.000 3.213", "As 4.427 0.000 5.526", "Ga 0.141 -2.055 3.271", "As 1.179 -2.091 5.597", "Ga 3.554 -2.067 6.465", "As 4.549 -2.090 8.795", "Ga 0.141 2.055 3.271", "As 1.179 2.091 5.597", "Ga 3.554 2.067 6.465", "As 4.549 2.090 8.795", "Ga 0.336 0.000 6.511", "As 1.336 0.000 8.826", "Ga 3.695 0.000 9.701", "As 4.751 0.000 12.016", "P 0.951 0.000 2.401"]}}, "gaps_there_on_HSE06's_mesh_eV": {"HSE06": 0.0, "r2SCAN": 0.0}, "notes_on_the_results": {"doubts": ["HSE06's estimate is rough, since on its coarser k-mesh the same estimate of r²SCAN's own stress is 6% off."]}, "run_times": ["r²SCAN relaxation of the crystal, in VASP, 2 runs (2 atoms): 92 to 220 s each on 16 vCPUs (AMD EPYC).", "r²SCAN relaxations of the crystal with its guest, in VASP, 2 runs (16 atoms): 2,068 to 2,483 s each on 32 vCPUs (AMD EPYC, Intel Xeon).", "r²SCAN relaxation of the crystal, in VASP (16 atoms): 4,190 s on 32 vCPUs (AMD EPYC).", "r²SCAN relaxations along the path, in VASP, 15 runs (16 atoms): 1,322 to 2,980 s each on 32 vCPUs (AMD EPYC, Intel Xeon).", "r²SCAN relaxations along the path, in VASP, 9 runs (2 atoms): 674 to 1,684 s each on 16 vCPUs (AMD EPYC).", "r²SCAN phonons and stiffness of the unstrained crystal, in VASP (32 atoms): 3,883 s on 32 vCPUs (AMD EPYC).", "r²SCAN phonons and stiffness of the strained crystal, in VASP (32 atoms): 16,834 s on 32 vCPUs (AMD EPYC).", "r²SCAN single point at the peak, and a trial of moments, in VASP (16 atoms): 2,085 s on 32 vCPUs (AMD EPYC).", "HSE06 single point at the peak, in VASP (16 atoms): 1,684 s on 32 vCPUs (AMD EPYC).", "r²SCAN single point at the peak, in VASP (16 atoms): 132 s on 32 vCPUs (AMD EPYC).", "PBEsol relaxation of the crystal, in VASP (16 atoms): 89 s on 32 vCPUs (Intel Xeon).", "PBEsol relaxations along the path, in VASP, 3 runs (16 atoms): 654 to 1,315 s each on 32 vCPUs (AMD EPYC, Intel Xeon).", "PBEsol relaxation of the crystal, in VASP (2 atoms): 13 s on 16 vCPUs (AMD EPYC).", "PBEsol relaxations along the path, in VASP (2 atoms): 571 s on 16 vCPUs (AMD EPYC).", "RPBE relaxation of the crystal, in VASP (16 atoms): 177 s on 32 vCPUs (AMD EPYC).", "RPBE relaxations along the path, in VASP, 4 runs (16 atoms): 622 to 1,529 s each on 32 vCPUs (AMD EPYC).", "RPBE relaxation of the crystal, in VASP (2 atoms): 30 s on 16 vCPUs (AMD EPYC).", "RPBE relaxations along the path, in VASP (2 atoms): 781 s on 16 vCPUs (AMD EPYC)."]}